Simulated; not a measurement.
{"formula": "SiAsTe3", "space_group": "R-3", "property": "Raman spectrum", "method": {"name": "harmonic modes at Γ, from force constants by displacements in r²SCAN+rVV10, and Born charges and Raman tensors by perturbation theory in r²SCAN, with Placzek's formula for a powder's areas at 532 nm and 300 K, off resonance", "program": "The DFT code, with our own scripts for the modes, their symmetries and their areas", "known_error": "In our tests on 40 insulators, half of 110 measured Raman lines were met within 1.4%, and nine in ten within 7%; the line of largest area was the one that is measured strongest in 8 of 10 crystals (whose spectra we took from memory), and no efficiency was set against a measured one."}, "notes": ["Strongest means of largest area. Widths aren't calculated, and a narrow line may stand taller.", "Only a few kinds of bond are examined in naming a mode's motion, so it may also stretch others.", "The values leave out spin–orbit coupling.", "The remaining notes are on the crystal's structure and ground state.", "Without spin–orbit coupling, a narrow gap in r²SCAN+rVV10 of a compound of Sb, Te, Hg or Tl can be too wide as well as too narrow.", "With spin–orbit coupling a gap in r²SCAN+rVV10 is usually too narrow, so it needn't be nearer the real one than the gap without."], "caution": "Some of these results are doubtful; see the notes after them.", "structure": {"cell": {"a": 6.964, "c": 21.235}, "sites": [["Si", "6c", 0, 0, 0.0537], ["As", "6c", 0, 0, 0.3317], ["Te", "18f", 0.0026, 0.3488, 0.9127]], "relaxed_in": "r²SCAN+rVV10", "starting_structure": "a guess, made by putting other elements into another crystal's structure, and relaxing or resizing it with learned potentials"}, "values": {"lines_allowed_by_symmetry": 10, "strongest_line_cm-1": 114, "strongest_line_percent_of_area": 37, "strongest_line_efficiency_1e-9_per_cm_per_sr": 54000, "total_efficiency_1e-9_per_cm_per_sr": 150000, "lines": [{"frequency_cm-1": 53, "symmetry": "Ag", "area_percent_of_strongest": 11, "kinetic_energy_and_motion": "As 80%, Te 20%; stretches As–Te"}, {"frequency_cm-1": 65, "symmetry": "Ag", "area_percent_of_strongest": 11, "kinetic_energy_and_motion": "Te 82%, As 18%; turns Si₂Te₆ groups"}, {"frequency_cm-1": 77, "symmetry": "Eg", "area_percent_of_strongest": 18, "kinetic_energy_and_motion": "Te 98%; bends Si₂Te₆ groups"}, {"frequency_cm-1": 86, "symmetry": "Eg", "area_percent_of_strongest": 79, "kinetic_energy_and_motion": "Te 92%; turns Si₂Te₆ groups"}, {"frequency_cm-1": 108, "symmetry": "Eg", "area_percent_of_strongest": 6, "kinetic_energy_and_motion": "Te 95%; bends Si₂Te₆ groups"}, {"frequency_cm-1": 114, "symmetry": "Ag", "area_percent_of_strongest": 100, "kinetic_energy_and_motion": "Te 98%; bends Si₂Te₆ groups"}, {"frequency_cm-1": 130, "symmetry": "Eg", "area_percent_of_strongest": 14, "kinetic_energy_and_motion": "As 94%; stretches As–Te"}, {"frequency_cm-1": 142, "symmetry": "Ag", "area_percent_of_strongest": 12, "kinetic_energy_and_motion": "Te 99%; stretches Si–Te symmetrically"}, {"frequency_cm-1": 344, "symmetry": "Eg", "area_percent_of_strongest": 10, "kinetic_energy_and_motion": "Si 89%; stretches Si–Te antisymmetrically"}, {"frequency_cm-1": 511, "symmetry": "Ag", "area_percent_of_strongest": 7, "kinetic_energy_and_motion": "Si 99%; stretches Si–Si"}], "optical_modes_by_where_symmetry_allows_them": {"Raman": "5Ag + 5Eg", "infrared": "4Au + 4Eu"}, "mean_electronic_permittivity": 18.08}, "ground_state": {"method": "r²SCAN+rVV10", "program": "dft", "energy_above_hull_meV_per_atom": 2, "magnetic_order": "none"}, "notes_on_the_results": {"notes": ["The line at 86 cm⁻¹ is 79% as strong as the strongest, so the calculation's error could make them change places.", "In the vibration at 114 cm⁻¹, with the largest move of an atom taken as 0.1 Å, the first-order changes of length include +0.03 Å for Si–Si (2.28 Å long) and +0.05 to +0.09 Å for As–Te (2.90 to 2.97 Å long, and changing most at 2.90).", "With a least direct gap of only 0.89 eV in r²SCAN+rVV10, the Raman strengths are rough, and in our test a gap of 1.2 eV gave ZnO the wrong strongest line. They grow fast as a gap narrows, so any error in the gap shows in them, and a laser of 2.33 eV that is near the real gap, or above it, gives other strengths, by resonance.", "A separate calculation of its harmonic spectrum, by frozen waves, found no imaginary mode at its own wavevectors."]}, "run_times": {"this_property": ["r²SCAN+rVV10 finite-difference Γ-point phonons with their ground state (10 atoms, 98 k-points): 77 s on 16 vCPUs (AMD EPYC).", "r²SCAN DFPT permittivity and Born charges with their ground state (10 atoms, 98 k-points, further k-points of its own for the field's response): 83 s on 16 vCPUs (AMD EPYC).", "r²SCAN DFPT Raman tensors and χ⁽²⁾ with their ground state (10 atoms, 4×4×4 k-mesh, 10×10×10 k-mesh for the density and further k-points of its own for the field's response): 19 min on 16 vCPUs (AMD EPYC).", "Together these used 5.8 vCPU-hours."]}}